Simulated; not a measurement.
{"formula": "Ba2CuGaS4", "space_group": "P2_1/m", "property": "band gap", "method": {"name": "HSE06, without phonons or spin–orbit coupling, but for the values that name the coupling", "program": "dft", "known_error": "In our tests on 80 compounds of Cu or Ag, HSE06 missed the measured gap by 0.35 eV on average, and was usually too narrow."}, "notes": ["Coordinates of k are in the reciprocal axes of the conventional cell."], "values": {"band_gap_eV": 2.45, "gap_type": "indirect", "valence_top_at": "Γ", "conduction_bottom_at": "zone-boundary point k = (0.5, 0, 0)", "least_direct_gap_eV": 2.61, "least_direct_gap_at": "zone-boundary point k = (0.5, 0, 0)", "band_gap_with_spin_orbit_eV": 2.45}, "structure": {"cell": {"a": 7.243, "b": 6.963, "c": 8.046, "beta": 106.23}, "sites": [["Ba", "2e", 0.2429, 0.25, 0.4377], ["Ba", "2e", 0.2555, 0.25, 0.9369], ["Cu", "2e", 0.737, 0.25, 0.3087], ["Ga", "2e", 0.7129, 0.25, 0.8024], ["S", "2e", 0.891, 0.25, 0.0917], ["S", "2e", 0.8915, 0.25, 0.6032], ["S", "4f", 0.4933, 0.003, 0.2513]], "relaxed_in": "r²SCAN", "starting_structure": "a guess, made by putting other elements into another crystal's structure, and relaxing or resizing it with learned potentials"}, "ground_state": {"method": "r²SCAN", "program": "dft", "energy_above_hull_meV_per_atom": 7, "band_gap_eV": 1.72, "magnetic_order": "none"}, "notes_on_the_results": {"notes": ["Spin–orbit coupling doesn't change the gap in r²SCAN on this structure, and so is taken not to change HSE06's."]}, "run_times": {"this_property": ["HSE06 single point with band energies (16 atoms, 24 k-points, bands at 4 k-points): 40 s on 16 vCPUs (AMD EPYC).", "r²SCAN+SOC single point with band energies (16 atoms, 24 k-points, with a search for the band edges over many further k-points): 23 s on 16 vCPUs (AMD EPYC).", "Together these used 17 vCPU-minutes.", "Of these, the runs added for a study of the band edges with spin–orbit coupling (methods run: r²SCAN+SOC) used 6.1 vCPU-minutes.", "A calculation may also rest on runs that weren't added for it."]}}